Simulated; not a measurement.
{"material": "amorphous Al₅₉Si₂₃Y₁₈ oxide", "family": "silicate, aluminate and oxynitride glasses", "design": {"Al": 59, "Mg": 0, "Sr": 0, "La": 0, "Y": 18, "Sc": 0, "Ta": 0, "Ti": 0, "nitrogen": 0}, "nominal_atomic_percent": {"Al": 22.56, "Si": 8.79, "Y": 6.88, "O": 61.76}, "method": "One small cell of this glass, which a learned potential quenched from the melt. r²SCAN in the DFT code relaxed the atoms without spin, in a cell whose volume the potential had set, and HSE06 was run on the result. A gap lies between a cell's highest filled and lowest empty levels at Γ, so tail and defect states count. The formation energy is from the elements' crystals and O₂ and N₂ molecules, with no correction. The quench is many orders of magnitude faster than any real melt's, and the glass has no hydrogen or pores, so a deposited film may be denser or lighter. This composition may crystallise or unmix when it is really melted.", "check_against_measurements": "None of these values has been checked against measurements.", "atoms_in_the_cell": {"Al": 19, "O": 50, "Si": 7, "Y": 5}, "shows_crystalline_order": false, "formation_energy_ev_per_atom": -3.185, "r2scan_gap_ev": 4.105, "hse06_gap_ev": 5.108, "relaxation": {"converged": true, "steps": 8, "energy_change_ev": -0.127, "largest_force_left_ev_per_angstrom": 0.031}, "structure_from_the_learned_potential": {"cubic_cell_side_angstrom": 10.054, "positions_angstrom": {"Al": [[5.374, 7.071, 3.128], [7.877, 1.441, 6.13], [4.65, 2.195, 1.234], [7.325, 9.116, 3.933], [0.87, 8.374, 7.402], [1.701, 9.858, 4.264], [3.452, 0.276, 6.92], [2.336, 2.5, 9.15], [6.838, 4.159, 2.084], [5.701, 9.454, 1.366], [3.675, 4.69, 2.568], [3.302, 7.38, 7.845], [1.34, 5.04, 8.179], [9.338, 3.715, 0.067], [5.568, 8.037, 6.198], [6.429, 9.475, 8.138], [9.325, 1.447, 8.337], [7.129, 1.675, 10.02], [1.667, 2.463, 2.139]], "O": [[5.463, 2.365, 9.723], [9.552, 1.738, 6.555], [6.775, 7.899, 7.426], [2.77, 4.166, 8.71], [0.14, 9.507, 8.552], [4.323, 7.252, 9.212], [3.268, 1.733, 7.835], [0.143, 3.026, 1.514], [2.807, 0.656, 5.337], [8.526, 7.835, 9.835], [3.405, 5.753, 1.262], [7.455, 3.773, 3.787], [2.552, 3.543, 3.227], [1.092, 1.251, 3.384], [8.429, 4.913, 6.017], [9.91, 5.045, 9.073], [2.343, 8.062, 0.575], [6.711, 2.833, 6.12], [5.06, 3.717, 2.096], [1.691, 6.742, 7.883], [0.792, 8.82, 5.462], [0.999, 4.411, 6.557], [2.857, 2.229, 0.813], [3.741, 4.144, 5.897], [6.22, 5.121, 8.094], [5.064, 9.609, 6.915], [0.476, 6.77, 2.063], [0.161, 9.213, 1.282], [6.546, 5.958, 2.559], [6.146, 9.89, 9.79], [4.886, 0.717, 2.063], [2.073, 8.665, 3.102], [0.643, 2.317, 9.062], [7.565, 0.604, 7.619], [0.328, 6.178, 4.757], [4.183, 6.869, 6.34], [9.428, 7.436, 6.826], [4.748, 7.931, 1.687], [0.013, 3.529, 4.41], [8.205, 2.773, 9.071], [7.129, 8.88, 2.232], [2.587, 8.946, 7.491], [5.857, 8.182, 4.475], [6.017, 5.364, 5.384], [8.605, 0.58, 10.019], [4.088, 5.947, 3.856], [7.745, 0.631, 4.552], [8.603, 7.953, 4.195], [8.143, 4.811, 0.983], [7.296, 2.374, 1.613]], "Si": [[9.756, 7.592, 5.239], [7.123, 4.182, 5.313], [3.695, 7.174, 0.626], [9.36, 9.227, 9.944], [1.287, 8.117, 1.823], [9.959, 4.758, 5.417], [4.407, 5.496, 5.415]], "Y": [[1.974, 2.747, 5.299], [8.905, 2.1, 3.092], [4.986, 3.523, 7.937], [8.008, 6.158, 8.245], [8.438, 6.877, 1.834]]}}, "structure_relaxed_by_dft": {"cubic_cell_side_angstrom": 10.054, "positions_angstrom": {"Al": [[5.388, 7.07, 3.115], [7.903, 1.436, 6.15], [4.644, 2.191, 1.237], [7.329, 9.135, 3.927], [0.856, 8.361, 7.404], [1.713, 9.856, 4.245], [3.435, 0.281, 6.925], [2.356, 2.509, 9.147], [6.831, 4.178, 2.067], [5.689, 9.462, 1.367], [3.669, 4.682, 2.563], [3.286, 7.386, 7.848], [1.344, 5.026, 8.191], [9.35, 3.726, 0.065], [5.564, 8.043, 6.188], [6.428, 9.46, 8.148], [9.346, 1.483, 8.357], [7.141, 1.7, 10.013], [1.664, 2.461, 2.138]], "O": [[5.473, 2.376, 9.735], [9.576, 1.725, 6.574], [6.779, 7.894, 7.395], [2.795, 4.178, 8.717], [0.133, 9.488, 8.56], [4.326, 7.241, 9.196], [3.257, 1.746, 7.813], [0.132, 3.018, 1.521], [2.799, 0.652, 5.335], [8.477, 7.842, 9.829], [3.426, 5.729, 1.236], [7.473, 3.787, 3.778], [2.554, 3.533, 3.236], [1.082, 1.262, 3.404], [8.428, 4.908, 6.029], [9.911, 5.057, 9.074], [2.341, 8.029, 0.552], [6.741, 2.845, 6.134], [5.059, 3.712, 2.104], [1.689, 6.731, 7.862], [0.783, 8.825, 5.451], [0.976, 4.395, 6.567], [2.86, 2.253, 0.817], [3.723, 4.157, 5.908], [6.22, 5.133, 8.184], [5.043, 9.593, 6.922], [0.531, 6.7, 2.043], [0.124, 9.132, 1.286], [6.552, 5.962, 2.56], [6.134, 9.884, 9.795], [4.872, 0.718, 2.07], [2.068, 8.674, 3.068], [0.66, 2.355, 9.065], [7.536, 0.625, 7.638], [0.314, 6.185, 4.764], [4.189, 6.866, 6.337], [9.417, 7.447, 6.83], [4.744, 7.926, 1.675], [0.017, 3.542, 4.41], [8.215, 2.79, 9.064], [7.116, 8.886, 2.233], [2.568, 8.951, 7.5], [5.855, 8.189, 4.468], [6.013, 5.348, 5.379], [8.619, 0.596, 10.024], [4.089, 5.951, 3.848], [7.772, 0.63, 4.568], [8.603, 7.957, 4.182], [8.136, 4.827, 0.961], [7.308, 2.389, 1.615]], "Si": [[9.747, 7.601, 5.245], [7.134, 4.178, 5.304], [3.701, 7.16, 0.615], [9.342, 9.219, 9.938], [1.29, 8.071, 1.801], [9.954, 4.766, 5.423], [4.4, 5.487, 5.405]], "Y": [[1.937, 2.733, 5.314], [8.893, 2.119, 3.08], [5.015, 3.543, 7.947], [8.011, 6.148, 8.275], [8.483, 6.872, 1.819]]}}, "run_times": ["a learned potential's quench at 7 K/ps in LAMMPS, 4 melts to a run, 4 runs (400 atoms): 2,677 to 2,931 s each on 4 vCPUs (Intel Xeon).", "a learned potential's quench of 6 small cells in LAMMPS (81 atoms): 241 s on 4 vCPUs (AMD EPYC).", "r²SCAN relaxation, 6 runs (81 atoms): 24 to 74 s each on 16 vCPUs (AMD EPYC, Intel Xeon).", "r²SCAN single point, 6 runs (81 atoms): 6 to 12 s each on 16 vCPUs (AMD EPYC, Intel Xeon).", "HSE06 single point, 6 runs (81 atoms): 11 to 31 s each on 16 vCPUs (AMD EPYC, Intel Xeon)."]}